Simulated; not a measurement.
{"formula": "MgGa", "space_group": "Cmcm", "property": "orbital make-up of the electronic states", "method": {"name": "r²SCAN, with Löwdin's projections of the states", "program": "our DFT code", "known_error": "In our tests on 61 crystals, our DFT code and VASP agreed within 0.05 eV on a centre and 1 point on a share nine times in ten, but another choice of orbitals often changes a share by 10 to 60% of itself, and typically moves a centre by 0.1 eV, or by 0.3 for an early metal's d and 0.7 for a metal's p."}, "notes": ["Our DFT code projects the states on free atoms' orbitals, made orthogonal by Löwdin's method, and our own script averages over energy, so counts and shares are approximate.", "A shell's centre is the mean energy of the middle 80% of its filled states, over all its element's atoms, and its marks are the means around their 10% and 90% points. Its count includes its share of the bonds, so a formally empty shell has one too.", "Energies are from the Fermi level, and states are counted down to −17 eV. A shell may have gaps between its marks, so its centre is a mean and needn't be a level. Weight in a distant band can pull a mark far out, and the centre too.", "Densities of states are of both spins, and are converged to about 5%, except beside narrow peaks and in dips. Those at the Fermi level are averaged over about 0.1 eV, so beside a steep edge they take in its tail.", "The rest of the states lies in shells that aren't named, such as most elements' outer s, or in no orbital, as between the atoms. Most metals' empty p shells aren't projected on, so their neighbours' counts and shares take in part of that weight."], "structure": {"cell": {"a": 3.99, "b": 9.687, "c": 4.091}, "sites": [["Mg", "4c", 0, 0.1411, 0.25], ["Ga", "4c", 0, 0.4232, 0.25]], "relaxed_in": "r²SCAN", "starting_structure": "a guess, made by putting other elements into another crystal's structure, and relaxing or resizing it with learned potentials"}, "values": {"filled_shells": {"Ga 4s": {"electrons_per_atom": 1.4, "centre_eV": -6.4, "lower_mark_eV": -9.3, "upper_mark_eV": -2.1}, "Ga 4p": {"electrons_per_atom": 3.0, "centre_eV": -2.73, "lower_mark_eV": -6.8, "upper_mark_eV": -0.6}}, "states_at_the_fermi_level_per_eV_per_atom": 0.29, "mean_states_per_eV_per_atom_in_ranges_from_the_fermi_level": {"−1.5 to 0 eV": 0.4, "−0.3 to 0 eV": 0.31, "0 to 0.3 eV": 0.26, "0 to 1.5 eV": 0.24}, "shares_at_the_fermi_level_percent": {"Ga 4p": 81, "Ga 4s": 6, "the rest": 13}, "states_at_the_fermi_level_per_eV_per_atom_of_its_element": {"Ga 4s": 0.036, "Ga 4p": 0.47}}, "ground_state": {"method": "r²SCAN", "program": "our DFT code", "energy_above_hull_meV_per_atom": 0, "magnetic_order": "none"}, "notes_on_the_results": {"notes": ["Within 1.5 eV of the Fermi level the density of states, per eV and atom and averaged over about 0.1 eV, is highest (0.50) at −1.20 eV. Within 1.5 eV of the Fermi level it is lowest (0.20) at +0.80 eV."]}, "run_times": {"this_property": ["Our DFT code, r²SCAN single point with density of states (4 atoms, 900 k-points, 5,184-point k-mesh for the density of states): 11 s on 16 vCPUs (AMD EPYC)."]}}